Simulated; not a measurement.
{"series": "Adsorption of HCOOH on the hydroxylated (100) faces of Si and Ge", "what_changes": "the share of Ge", "about": "These values are gathered from the members' own records, and the series may have further members that aren't given here. A pair of members is compared in the methods that have both. The methods disagree on it if two put it in opposite orders, each by more than any stated margin, and it's otherwise too close to tell if one is within that margin. Signs are counted likewise. A percentage is null where the mean size is within the margin. Agreement between methods doesn't show that they're right.", "quantities": [{"quantity": "adsorption energy, in eV", "methods_and_checks": ["Plane-wave PAW DFT, with one adsorbate in a periodic slab's cell. A learned potential proposed the poses, r²SCAN+rVV10 relaxed the best, and the other functionals took its lowest structure, which they relaxed again on metals and left as it was elsewhere, so another form may be lower in them. Each value is for the lowest structure found in which the adsorbate stays whole, counted from the clean slab and the free adsorbate, and is negative for binding. A member that reacted in every start, or in effect in its lowest structure, is missing. Reactions weren't searched for and no barrier was calculated, so a member with no remark on a lower product may be only metastable too. Members can also differ in their cell, as each one's coverage shows, and unlike surfaces in their slab's thickness and in how fully they're ended."], "members": [{"member": "Si(100)-(2×1), with one OH and one H on each dimer, and every OH on the same side of the row", "note": "0.8 per nm²; hydrogen-bonded; counted from a metastable form of the clean slab; the search also met a lower product of a reaction, at -1.04 eV in r²SCAN+rVV10; its class is unchecked against measurements", "r²SCAN+rVV10": -0.73, "rev-vdW-DF2": -0.68, "RPBE-D3": -0.55, "HSE06-D3": -0.71, "ωB97M-V": -0.7}, {"member": "Si₀.₅Ge₀.₅(100), with OH on each dimer's Si and H on its Ge, on alternate sides of the row", "note": "0.8 per nm²; hydrogen-bonded; its class is unchecked against measurements", "r²SCAN+rVV10": -0.82, "rev-vdW-DF2": -0.78, "RPBE-D3": -0.68, "HSE06-D3": -0.82, "ωB97M-V": -0.77}, {"member": "Ge(100)-(2×1), with one OH and one H on each dimer, and every OH on the same side of the row", "note": "0.8 per nm²; hydrogen-bonded; its class is unchecked against measurements", "r²SCAN+rVV10": -0.87, "rev-vdW-DF2": -0.82, "RPBE-D3": -0.7, "HSE06-D3": -0.81, "ωB97M-V": -0.8}], "agreement": {"margin": 0.05, "all methods": {"on_each_member's_sign": {"agree": 3, "disagree": 0}, "on_each_pair's_order": {"agree": 2, "disagree": 0, "too_close_to_tell": 1}}, "rev-vdW-DF2 against r²SCAN+rVV10": {"on_each_member's_sign": {"agree": 3, "disagree": 0}, "on_each_pair's_order": {"agree": 2, "disagree": 0, "too_close_to_tell": 1}, "mean_difference": 0.0467, "mean_absolute_difference_as_percent_of_the_mean_size": 5.8, "mean_absolute_difference_in_changes_between_members_as_percent_of_their_mean_size": 7.1}, "RPBE-D3 against r²SCAN+rVV10": {"on_each_member's_sign": {"agree": 3, "disagree": 0}, "on_each_pair's_order": {"agree": 2, "disagree": 0, "too_close_to_tell": 1}, "mean_difference": 0.163, "mean_absolute_difference_as_percent_of_the_mean_size": 20.2, "mean_absolute_difference_in_changes_between_members_as_percent_of_their_mean_size": 28.6}, "HSE06-D3 against r²SCAN+rVV10": {"on_each_member's_sign": {"agree": 3, "disagree": 0}, "on_each_pair's_order": {"agree": 2, "disagree": 0, "too_close_to_tell": 1}, "mean_difference": 0.0267, "mean_absolute_difference_as_percent_of_the_mean_size": 3.3, "mean_absolute_difference_in_changes_between_members_as_percent_of_their_mean_size": 42.9}, "ωB97M-V against r²SCAN+rVV10": {"on_each_member's_sign": {"agree": 3, "disagree": 0}, "on_each_pair's_order": {"agree": 2, "disagree": 0, "too_close_to_tell": 1}, "mean_difference": 0.05, "mean_absolute_difference_as_percent_of_the_mean_size": 6.2, "mean_absolute_difference_in_changes_between_members_as_percent_of_their_mean_size": 28.6}}}]}